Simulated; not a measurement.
{"material": "R-3m RbLaSe₂(0001) on P4₁2₁2 SiO₂(101)", "family": "junctions of semiconductors and insulators", "design": {"substrate": "SiO2 P4_12_12", "film": "RbLaSe2", "fit": 1}, "method": "One abrupt interface between two stoichiometric slabs in vacuum, at 0 K, with the film strained to the substrate. Indices are on the axes of each space group's standard setting. Each crystal was relaxed beforehand in r²SCAN+rVV10 in VASP. The learned potential PET-MAD ranked its faces and endings, and with D3 chose the arrangement, and but for magnetic metals and some other magnets set the film's thinning and inner displacements and each slab's far face, which DFT holds as they are. r²SCAN+rVV10 in our DFT code (PAW, 480 eV, dipole correction) relaxed up to 6 Å on each side of the interface, and the same atoms of each slab alone, for up to three pairs of endings. The values are those of the pair with the highest work of separation less the cost of its two cuts, which is the potential's less what the bare slabs gain in DFT. Band edges are those of the unstrained bulk crystals in HSE06, plus any spin–orbit shift from r²SCAN in VASP, lined up by the atoms' potentials in each slab's middle, and followed to the interface along any field there.", "check_against_measurements": {"summary": "The valence offsets were compared with published measurements on 103 pairs, whatever face was measured, and the conduction offsets on 40, many of them derived from measured gaps. They were 0.91 and 0.93 eV off (root mean square). Half of the valence offsets were within 0.38 eV, but 19 missed by over 1 eV, and the worst by 3.9 eV. Sorted afterwards, those with a face that is said to be made neutral by a partly filled plane, or with a warning of a field, did no better than predicting no change, and those with a gap of over 6 eV were about 1.2 eV off. The work and the dipole are unchecked. About a fifth of the library was added after this comparison: most of its magnets, ordered alloys and semimetals, every crystal of over 24 atoms, and those with Pr, Nd or a noble gas.", "properties": {"valence offset": {"bar": "missed, with a mean error in a change of 0.92 eV, against a bar of 0.35 and 1.76 for predicting no change", "least_change_taken_as_resolved": "0.95 eV"}, "conduction offset": {"bar": "missed, with a mean error in a change of 0.70 eV, against a bar of 0.35 and 1.42 for predicting no change", "least_change_taken_as_resolved": "0.95 eV"}}}, "known_limit": "Our DFT code often warns that a k-mesh, which is shifted off Γ, lacks the crystal's symmetry. For 107 bulk crystals with that warning, the HSE06 gaps were within 0.1 eV of VASP's. Its effect on the slabs is untested.", "warnings": ["Nothing tests how far the two crystals would react in time, or whether this interface could be grown. Other faces, endings or oxygen contents can give very different values."], "caution": "Some of these results are doubtful; see the notes after them.", "substrate": {"formula": "SiO2", "space_group": "P4_12_12", "lattice_lengths_A": [4.954, 4.954, 6.855], "face": "(101)", "cells_in_the_ending": 1, "outer_planes_before_relaxing": "O, SiO at 1.5 Å, SiO₂ at 2.0 Å, SiO₂ at 2.5 Å", "on_the_relaxed_bare_face": "each element's outermost atom lies at a depth of 0.0 Å for O and 1.1 Å for Si", "hse06_gap_eV": 7.56, "r2scan_rvv10_gap_without_spin_orbit_coupling_eV": 6.27, "spin_orbit_coupling_included": false, "bare_ionisation_energy_eV": 11.48, "bare_electron_affinity_eV": 3.92}, "film": {"formula": "RbLaSe2", "space_group": "R-3m", "lattice_lengths_A": [4.443, 4.443, 23.658], "face": "(0001)", "cells_in_the_ending": 2, "outer_planes_before_relaxing": "Rb, Se₂ at 2.3 Å", "on_the_relaxed_bare_face": "each element's outermost atom lies at a depth of 0.0 Å for Rb, 2.0 Å for Se and 3.7 Å for La", "note": "The lattice lengths are the unstrained crystal's, and the bare levels the strained film's.", "hse06_gap_eV": 2.87, "r2scan_rvv10_gap_without_spin_orbit_coupling_eV": 2.58, "spin_orbit_coupling_included": true, "bare_ionisation_energy_eV": 2.2, "bare_electron_affinity_eV": -0.67}, "fit": "8 cells of RbLaSe₂(0001) on 3 of SiO₂(101), with [1-210] along [10-1], in 125.7 Å² and 276 atoms; the film is strained by −3.4% and −4.8% in the plane and +3.4% along its normal", "values": {"valence_offset_eV": 4.81, "conduction_offset_eV": 0.13, "work_of_separation_J_per_m2": 0.72, "shortest_distance_across_A": 2.79, "interface_dipole_eV": -4.46, "alignment": "between types I and II, as the two conduction edges are nearly level"}, "standard_errors": {}, "definitions": {"valence_offset_eV": "The film's valence edge less the substrate's.", "conduction_offset_eV": "The film's conduction edge less the substrate's.", "work_of_separation_J_per_m2": "The energy to part the interface into two relaxed slabs, with the film still strained.", "shortest_distance_across_A": "The shortest distance between an atom of the substrate and one of the film.", "interface_dipole_eV": "How far joining raises the film's levels against the substrate's, from where a common vacuum level puts them."}, "search": ["the learned potential PET-MAD, with D3's dispersion, relaxed 32 placings, and has a work of separation of 0.92 J/m² for this one", "SiO₂ ends, before relaxing and in one cell of its face, in O, SiO at 1.5 Å, SiO₂ at 2.0 Å, SiO₂ at 2.5 Å", "RbLaSe₂(0001) is made neutral by a partly filled outer plane, and ends, before relaxing and in 2 cells of its face, in Rb, Se₂ at 2.3 Å"], "other_endings": [], "bonding": "shortest distance across 2.79 Å (Rb–O, the film's atom first); contacts within 1.17 times their covalent radii and 0.7 Å of both atoms' shortest: Rb–O 6.4 per nm² at 2.79–3.20 Å, Rb–Si 0.8 per nm² at 3.54 Å", "structure": {"cell_A": [[0.0, 8.458, 0.0], [-14.861, 0.0, 0.0], [0.0, 0.0, 60.48]], "symbols": "O Si O O Si O O Si O O Si O O Si O O Si O O Si O O Si O O Si O O Si O O Si O O Si O O Si O O Si O O Si O O Si O O Si O O Si O O Si O O Si O O Si O O Si O O Si O O Si O O Si O O Si O O Si O O Si O O Si O O Si O O Si O O Si O O Si O O Si O O Si O O Si O O Si O O Si O O Si O O Si O O Si O O Si O O Si O O Si O O Si O O Si O O Si O O Si O O Si O O Si O O Si O O Si O O Si O O Si O O Si O O Si O O Si O O Si O O Si O O Si O Rb Se Se La La Se Se Rb Rb Se Se La La Se Se Rb Rb Se Se La La Se Se Rb Rb Se Se La La Se Se Rb Rb Se Se La La Se Se Rb Rb Se Se La La Se Se Rb Rb Se Se La La Se Se Rb Rb Se Se La La Se Se Rb Rb Se Se La La Se Se Rb Rb Se Se La La Se Se Rb Rb Se Se La La Se Se Rb Rb Se Se La La Se Se Rb", "substrate_atoms": 180, "positions_from_the_learned_potential_A": [[-6.0, 5.02, 7.35], [-5.7, 5.91, 8.56], [-5.99, 7.58, 8.5], [-9.08, 5.94, 9.1], [-8.8, 2.04, 9.42], [-5.35, 1.63, 9.31], [-7.79, 0.86, 9.31], [-6.27, 0.25, 9.55], [-6.58, 5.47, 9.93], [-8.34, 3.47, 9.77], [-8.13, 5.12, 10.06], [-6.12, 8.3, 11.09], [-8.59, 5.32, 11.58], [-5.92, 0.32, 12.63], [-6.25, 1.9, 12.63], [-9.34, 0.08, 13.06], [-8.94, 4.87, 13.07], [-5.52, 4.38, 13.17], [-8.0, 3.65, 13.54], [-6.47, 3.16, 13.63], [-6.86, 7.95, 13.64], [-8.73, 6.13, 14.05], [-8.39, 7.71, 14.08], [-6.13, 2.69, 15.14], [-8.6, 8.24, 15.58], [-5.92, 3.22, 16.64], [-6.26, 4.8, 16.67], [-9.34, 2.98, 17.08], [-8.94, 7.77, 17.09], [-5.52, 7.28, 17.18], [-8.0, 6.55, 17.55], [-6.47, 6.06, 17.65], [-6.86, 2.39, 17.66], [-8.73, 0.57, 18.07], [-8.39, 2.15, 18.09], [-6.13, 5.59, 19.15], [-8.6, 2.69, 19.6], [-5.92, 6.12, 20.66], [-6.26, 7.7, 20.68], [-9.34, 5.88, 21.09], [-8.94, 2.21, 21.1], [-5.52, 1.73, 21.2], [-8.0, 0.99, 21.57], [-6.47, 0.5, 21.66], [-6.86, 5.29, 21.67], [-8.72, 3.47, 22.12], [-8.39, 5.05, 22.07], [-6.12, 0.07, 23.18], [-8.63, 5.59, 23.59], [-5.79, 0.36, 24.72], [-6.06, 2.02, 24.92], [-9.25, 0.17, 25.04], [-8.9, 5.15, 25.1], [-5.44, 4.67, 25.28], [-7.96, 3.82, 25.42], [-6.44, 3.48, 25.21], [-6.8, 8.06, 25.7], [-8.67, 6.3, 26.14], [-8.35, 7.95, 26.25], [-8.56, 0.05, 27.67], [-1.05, 5.02, 7.35], [-0.75, 5.91, 8.56], [-1.03, 7.58, 8.5], [-4.13, 5.94, 9.1], [-3.85, 2.04, 9.42], [-0.4, 1.63, 9.31], [-2.84, 0.86, 9.31], [-1.32, 0.25, 9.55], [-1.63, 5.47, 9.93], [-3.38, 3.47, 9.77], [-3.17, 5.12, 10.06], [-1.16, 8.3, 11.09], [-3.63, 5.32, 11.58], [-0.97, 0.32, 12.63], [-1.3, 1.9, 12.63], [-4.38, 0.08, 13.06], [-3.99, 4.87, 13.07], [-0.57, 4.38, 13.17], [-3.05, 3.65, 13.54], [-1.51, 3.16, 13.63], [-1.91, 7.95, 13.64], [-3.78, 6.13, 14.05], [-3.44, 7.71, 14.08], [-1.17, 2.69, 15.14], [-3.65, 8.24, 15.58], [-0.96, 3.22, 16.64], [-1.3, 4.8, 16.67], [-4.38, 2.98, 17.08], [-3.99, 7.77, 17.09], [-0.57, 7.28, 17.18], [-3.05, 6.55, 17.55], [-1.51, 6.06, 17.65], [-1.91, 2.39, 17.66], [-3.78, 0.57, 18.07], [-3.44, 2.15, 18.09], [-1.17, 5.59, 19.15], [-3.65, 2.69, 19.6], [-0.96, 6.12, 20.66], [-1.3, 7.7, 20.68], [-4.38, 5.88, 21.09], [-3.99, 2.21, 21.1], [-0.57, 1.73, 21.2], [-3.05, 0.99, 21.57], [-1.51, 0.5, 21.66], [-1.91, 5.29, 21.67], [-3.81, 3.48, 22.09], [-3.44, 5.05, 22.09], [-1.18, 0.0, 23.15], [-3.67, 5.59, 23.6], [-0.85, 0.51, 24.66], [-1.14, 2.11, 24.7], [-4.28, 0.11, 25.12], [-3.8, 5.09, 25.12], [-0.63, 4.63, 25.19], [-3.04, 3.73, 25.47], [-1.45, 3.3, 25.8], [-1.77, 8.16, 25.71], [-3.53, 6.26, 26.16], [-3.29, 7.91, 26.28], [-3.5, 8.35, 27.75], [-10.95, 5.02, 7.35], [-10.65, 5.91, 8.56], [-10.94, 7.58, 8.5], [-14.04, 5.94, 9.1], [-13.75, 2.04, 9.42], [-10.31, 1.63, 9.31], [-12.74, 0.86, 9.31], [-11.22, 0.25, 9.55], [-11.53, 5.47, 9.93], [-13.29, 3.47, 9.77], [-13.08, 5.12, 10.06], [-11.07, 8.3, 11.09], [-13.54, 5.32, 11.58], [-10.87, 0.32, 12.63], [-11.21, 1.9, 12.63], [-14.29, 0.08, 13.06], [-13.9, 4.87, 13.07], [-10.48, 4.38, 13.17], [-12.95, 3.65, 13.54], [-11.42, 3.16, 13.63], [-11.82, 7.95, 13.64], [-13.69, 6.13, 14.05], [-13.35, 7.71, 14.08], [-11.08, 2.69, 15.14], [-13.56, 8.24, 15.58], [-10.87, 3.22, 16.64], [-11.21, 4.8, 16.67], [-14.29, 2.98, 17.08], [-13.9, 7.77, 17.09], [-10.48, 7.28, 17.18], [-12.95, 6.55, 17.55], [-11.42, 6.06, 17.65], [-11.82, 2.39, 17.66], [-13.69, 0.57, 18.07], [-13.35, 2.15, 18.09], [-11.08, 5.59, 19.15], [-13.56, 2.69, 19.6], [-10.87, 6.12, 20.66], [-11.21, 7.7, 20.68], [-14.29, 5.88, 21.09], [-13.9, 2.21, 21.1], [-10.48, 1.73, 21.2], [-12.95, 0.99, 21.57], [-11.42, 0.5, 21.66], [-11.82, 5.29, 21.67], [-13.65, 3.47, 22.1], [-13.36, 5.05, 22.1], [-11.08, 0.04, 23.17], [-13.54, 5.58, 23.62], [-10.8, 0.36, 24.71], [-11.11, 2.01, 24.89], [-14.16, 0.2, 24.98], [-14.0, 5.19, 25.11], [-10.44, 4.58, 25.25], [-13.01, 3.86, 25.49], [-11.53, 3.46, 25.21], [-11.74, 8.01, 25.7], [-13.67, 6.34, 26.15], [-13.34, 7.97, 26.22], [-13.5, 0.15, 27.62], [-9.7, 1.64, 53.13], [-10.95, 7.99, 51.05], [-7.23, 1.67, 51.06], [-8.47, 3.79, 49.37], [-8.48, 7.99, 49.36], [-9.73, 1.66, 47.67], [-6.01, 3.78, 47.67], [-7.25, 1.66, 45.29], [-10.96, 8.01, 45.29], [-8.48, 8.0, 42.92], [-8.48, 3.78, 42.92], [-6.01, 3.78, 41.22], [-9.72, 1.66, 41.22], [-7.25, 1.66, 39.52], [-10.97, 8.01, 39.52], [-8.49, 3.78, 37.14], [-8.49, 8.01, 37.14], [-9.74, 1.69, 34.91], [-6.01, 3.8, 34.88], [-10.99, 8.01, 33.22], [-7.28, 1.68, 33.16], [-8.5, 3.74, 31.54], [-8.55, 8.02, 31.59], [-11.03, 8.24, 29.02], [-5.99, 7.99, 53.13], [-7.23, 5.88, 51.05], [-3.51, 8.01, 51.06], [-4.75, 1.68, 49.37], [-4.77, 5.88, 49.36], [-6.01, 8.01, 47.67], [-2.3, 1.66, 47.67], [-3.53, 8.01, 45.29], [-7.25, 5.89, 45.29], [-4.77, 5.89, 42.92], [-4.77, 1.66, 42.92], [-2.29, 1.66, 41.22], [-6.01, 8.01, 41.22], [-3.54, 8.01, 39.52], [-7.25, 5.89, 39.52], [-4.77, 1.66, 37.14], [-4.77, 5.89, 37.14], [-6.04, 7.99, 34.9], [-2.31, 1.69, 34.89], [-7.29, 5.87, 33.09], [-3.58, 8.01, 33.2], [-4.79, 1.67, 31.59], [-4.8, 5.93, 31.5], [-6.08, 8.4, 29.08], [-2.27, 5.87, 53.13], [-3.52, 3.76, 51.05], [-14.66, 5.9, 51.06], [-1.04, 8.02, 49.37], [-1.05, 3.76, 49.36], [-2.3, 5.89, 47.67], [-13.44, 8.01, 47.67], [-14.68, 5.89, 45.29], [-3.53, 3.78, 45.29], [-1.05, 3.78, 42.92], [-1.05, 8.0, 42.92], [-13.44, 8.01, 41.22], [-2.29, 5.89, 41.22], [-14.68, 5.89, 39.52], [-3.54, 3.78, 39.52], [-1.06, 8.01, 37.14], [-1.06, 3.78, 37.14], [-2.29, 5.88, 34.88], [-13.49, 8.0, 34.91], [-3.56, 3.8, 33.11], [-14.67, 5.87, 33.11], [-1.12, 7.99, 31.6], [-1.09, 3.76, 31.48], [-2.38, 6.0, 29.09], [-13.42, 3.76, 53.13], [-14.67, 1.65, 51.05], [-10.94, 3.78, 51.06], [-12.18, 5.91, 49.37], [-12.2, 1.65, 49.36], [-13.44, 3.78, 47.67], [-9.73, 5.89, 47.67], [-10.96, 3.78, 45.29], [-14.68, 1.66, 45.29], [-12.2, 1.66, 42.92], [-12.2, 5.89, 42.92], [-9.72, 5.89, 41.22], [-13.44, 3.78, 41.22], [-10.97, 3.78, 39.52], [-14.68, 1.66, 39.52], [-12.2, 5.89, 37.14], [-12.2, 1.66, 37.14], [-13.44, 3.78, 34.87], [-9.73, 5.87, 34.89], [-14.7, 1.67, 33.16], [-10.97, 3.78, 33.05], [-12.21, 5.95, 31.56], [-12.28, 1.63, 31.58], [-0.85, 1.33, 28.8]], "relaxed_positions_A": [[-6.0, 5.02, 7.35], [-5.7, 5.91, 8.56], [-5.99, 7.58, 8.5], [-9.08, 5.94, 9.1], [-8.8, 2.04, 9.42], [-5.35, 1.63, 9.31], [-7.79, 0.86, 9.31], [-6.27, 0.25, 9.55], [-6.58, 5.47, 9.93], [-8.34, 3.47, 9.77], [-8.13, 5.12, 10.06], [-6.12, 8.3, 11.09], [-8.59, 5.32, 11.58], [-5.92, 0.32, 12.63], [-6.25, 1.9, 12.63], [-9.34, 0.08, 13.06], [-8.94, 4.87, 13.07], [-5.52, 4.38, 13.17], [-8.0, 3.65, 13.54], [-6.47, 3.16, 13.63], [-6.86, 7.95, 13.64], [-8.73, 6.13, 14.05], [-8.39, 7.71, 14.08], [-6.13, 2.69, 15.14], [-8.6, 8.24, 15.58], [-5.92, 3.22, 16.64], [-6.26, 4.8, 16.67], [-9.34, 2.98, 17.08], [-8.94, 7.77, 17.09], [-5.52, 7.28, 17.18], [-8.0, 6.55, 17.55], [-6.47, 6.06, 17.65], [-6.86, 2.39, 17.66], [-8.73, 0.57, 18.07], [-8.39, 2.15, 18.09], [-6.13, 5.59, 19.15], [-8.6, 2.69, 19.6], [-5.92, 6.12, 20.66], [-6.26, 7.7, 20.68], [-9.34, 5.88, 21.09], [-8.94, 2.21, 21.1], [-5.52, 1.73, 21.2], [-8.0, 0.99, 21.57], [-6.47, 0.5, 21.66], [-6.86, 5.29, 21.67], [-8.73, 3.47, 22.1], [-8.4, 5.06, 22.09], [-6.11, 0.07, 23.17], [-8.63, 5.57, 23.61], [-5.77, 0.32, 24.73], [-6.03, 1.96, 24.97], [-9.23, 0.08, 24.97], [-8.88, 5.12, 25.13], [-5.41, 4.63, 25.3], [-7.92, 3.8, 25.42], [-6.4, 3.43, 25.25], [-6.78, 7.98, 25.67], [-8.66, 6.27, 26.17], [-8.34, 7.91, 26.23], [-8.57, 0.1, 27.61], [-1.05, 5.02, 7.35], [-0.75, 5.91, 8.56], [-1.03, 7.58, 8.5], [-4.13, 5.94, 9.1], [-3.85, 2.04, 9.42], [-0.4, 1.63, 9.31], [-2.84, 0.86, 9.31], [-1.32, 0.25, 9.55], [-1.63, 5.47, 9.93], [-3.38, 3.47, 9.77], [-3.17, 5.12, 10.06], [-1.16, 8.3, 11.09], [-3.63, 5.32, 11.58], [-0.97, 0.32, 12.63], [-1.3, 1.9, 12.63], [-4.38, 0.08, 13.06], [-3.99, 4.87, 13.07], [-0.57, 4.38, 13.17], [-3.05, 3.65, 13.54], [-1.51, 3.16, 13.63], [-1.91, 7.95, 13.64], [-3.78, 6.13, 14.05], [-3.44, 7.71, 14.08], [-1.17, 2.69, 15.14], [-3.65, 8.24, 15.58], [-0.96, 3.22, 16.64], [-1.3, 4.8, 16.67], [-4.38, 2.98, 17.08], [-3.99, 7.77, 17.09], [-0.57, 7.28, 17.18], [-3.05, 6.55, 17.55], [-1.51, 6.06, 17.65], [-1.91, 2.39, 17.66], [-3.78, 0.57, 18.07], [-3.44, 2.15, 18.09], [-1.17, 5.59, 19.15], [-3.65, 2.69, 19.6], [-0.96, 6.12, 20.66], [-1.3, 7.7, 20.68], [-4.38, 5.88, 21.09], [-3.99, 2.21, 21.1], [-0.57, 1.73, 21.2], [-3.05, 0.99, 21.57], [-1.51, 0.5, 21.66], [-1.91, 5.29, 21.67], [-3.81, 3.48, 22.08], [-3.44, 5.06, 22.11], [-1.16, -0.01, 23.14], [-3.69, 5.6, 23.6], [-0.83, 0.49, 24.65], [-1.1, 2.07, 24.7], [-4.25, 0.02, 25.07], [-3.77, 5.04, 25.12], [-0.63, 4.59, 25.1], [-3.01, 3.68, 25.38], [-1.42, 3.26, 25.85], [-1.75, 8.11, 25.68], [-3.49, 6.21, 26.16], [-3.26, 7.86, 26.26], [-3.5, 8.34, 27.72], [-10.95, 5.02, 7.35], [-10.65, 5.91, 8.56], [-10.94, 7.58, 8.5], [-14.04, 5.94, 9.1], [-13.75, 2.04, 9.42], [-10.31, 1.63, 9.31], [-12.74, 0.86, 9.31], [-11.22, 0.25, 9.55], [-11.53, 5.47, 9.93], [-13.29, 3.47, 9.77], [-13.08, 5.12, 10.06], [-11.07, 8.3, 11.09], [-13.54, 5.32, 11.58], [-10.87, 0.32, 12.63], [-11.21, 1.9, 12.63], [-14.29, 0.08, 13.06], [-13.9, 4.87, 13.07], [-10.48, 4.38, 13.17], [-12.95, 3.65, 13.54], [-11.42, 3.16, 13.63], [-11.82, 7.95, 13.64], [-13.69, 6.13, 14.05], [-13.35, 7.71, 14.08], [-11.08, 2.69, 15.14], [-13.56, 8.24, 15.58], [-10.87, 3.22, 16.64], [-11.21, 4.8, 16.67], [-14.29, 2.98, 17.08], [-13.9, 7.77, 17.09], [-10.48, 7.28, 17.18], [-12.95, 6.55, 17.55], [-11.42, 6.06, 17.65], [-11.82, 2.39, 17.66], [-13.69, 0.57, 18.07], [-13.35, 2.15, 18.09], [-11.08, 5.59, 19.15], [-13.56, 2.69, 19.6], [-10.87, 6.12, 20.66], [-11.21, 7.7, 20.68], [-14.29, 5.88, 21.09], [-13.9, 2.21, 21.1], [-10.48, 1.73, 21.2], [-12.95, 0.99, 21.57], [-11.42, 0.5, 21.66], [-11.82, 5.29, 21.67], [-13.65, 3.47, 22.08], [-13.36, 5.06, 22.11], [-11.08, 0.05, 23.16], [-13.51, 5.59, 23.62], [-10.79, 0.31, 24.72], [-11.1, 1.95, 24.95], [-14.14, 0.13, 24.93], [-14.01, 5.15, 25.1], [-10.4, 4.51, 25.26], [-12.99, 3.83, 25.47], [-11.51, 3.41, 25.25], [-11.73, 7.93, 25.68], [-13.68, 6.29, 26.16], [-13.33, 7.92, 26.2], [-13.5, 0.13, 27.58], [-9.7, 1.66, 53.24], [-10.95, 8.01, 51.16], [-7.23, 1.68, 51.17], [-8.47, 3.81, 49.48], [-8.48, 8.01, 49.47], [-9.73, 1.68, 47.78], [-6.01, 3.79, 47.78], [-7.25, 1.68, 45.4], [-10.96, 8.02, 45.4], [-8.48, 8.02, 43.03], [-8.48, 3.79, 43.03], [-6.01, 3.79, 41.33], [-9.72, 1.68, 41.33], [-7.25, 1.68, 39.63], [-10.97, 8.02, 39.63], [-8.49, 3.79, 37.25], [-8.49, 8.02, 37.25], [-9.73, 1.71, 34.89], [-6.01, 3.81, 34.86], [-11.0, 8.02, 33.22], [-7.28, 1.69, 33.13], [-8.51, 3.77, 31.44], [-8.57, 8.04, 31.52], [-11.02, 8.19, 29.01], [-5.99, 8.0, 53.24], [-7.23, 5.89, 51.16], [-3.51, 8.02, 51.17], [-4.75, 1.69, 49.48], [-4.77, 5.89, 49.47], [-6.01, 8.02, 47.78], [-2.3, 1.68, 47.78], [-3.53, 8.02, 45.4], [-7.25, 5.91, 45.4], [-4.77, 5.9, 43.03], [-4.77, 1.68, 43.03], [-2.29, 1.68, 41.33], [-6.01, 8.02, 41.33], [-3.54, 8.02, 39.63], [-7.25, 5.91, 39.63], [-4.77, 1.68, 37.25], [-4.77, 5.91, 37.25], [-6.04, 8.01, 34.88], [-2.33, 1.7, 34.89], [-7.28, 5.9, 33.08], [-3.57, 8.03, 33.16], [-4.8, 1.69, 31.5], [-4.8, 5.94, 31.43], [-6.08, 8.26, 29.07], [-2.27, 5.89, 53.24], [-3.52, 3.78, 51.16], [-14.66, 5.91, 51.17], [-1.04, 8.04, 49.48], [-1.05, 3.78, 49.47], [-2.3, 5.91, 47.78], [-13.44, 8.02, 47.78], [-14.68, 5.91, 45.4], [-3.53, 3.79, 45.4], [-1.05, 3.79, 43.03], [-1.05, 8.02, 43.03], [-13.44, 8.02, 41.33], [-2.29, 5.91, 41.33], [-14.68, 5.91, 39.63], [-3.54, 3.79, 39.63], [-1.06, 8.02, 37.25], [-1.06, 3.79, 37.25], [-2.3, 5.9, 34.88], [-13.48, 8.0, 34.92], [-3.55, 3.81, 33.1], [-14.68, 5.88, 33.14], [-1.1, 7.98, 31.55], [-1.07, 3.76, 31.46], [-2.29, 5.95, 29.08], [-13.42, 3.77, 53.24], [-14.67, 1.66, 51.16], [-10.94, 3.8, 51.17], [-12.18, 5.92, 49.48], [-12.2, 1.66, 49.47], [-13.44, 3.79, 47.78], [-9.73, 5.91, 47.78], [-10.96, 3.79, 45.4], [-14.68, 1.68, 45.4], [-12.2, 1.68, 43.03], [-12.2, 5.9, 43.03], [-9.72, 5.91, 41.33], [-13.44, 3.79, 41.33], [-10.97, 3.79, 39.63], [-14.68, 1.68, 39.63], [-12.2, 5.91, 37.25], [-12.2, 1.68, 37.25], [-13.42, 3.78, 34.88], [-9.72, 5.88, 34.88], [-14.71, 1.67, 33.18], [-10.98, 3.79, 33.06], [-12.23, 5.96, 31.49], [-12.28, 1.65, 31.52], [-0.85, 1.32, 28.79]], "largest_force_eV_per_A": 0.054}, "notes_on_the_results": {"warnings": ["The slab of SiO₂ carries a field, by which its levels are put 0.18 eV higher at the interface than in its middle. The values are less sure for that.", "Alone, the slab of SiO₂ has states deep in its gap, as a face that isn't fully reconstructed does. Its bare levels, the dipole and the work may therefore be far from a real surface's, and so may the line-up where the crystals hardly bond.", "In the slab of RbLaSe₂, the elements' potentials have shifted from the bulk's by amounts that differ by 0.31 eV, and their mean places its edges.", "RbLaSe₂'s bare levels, and so the dipole, are those of its partly filled plane, and may be far from a real surface's. So may the line-up, where the crystals hardly bond.", "The joined cell has next to no gap in r²SCAN, so the offsets depend on how the states there are filled.", "The joined cell has rearranged, moving an atom of Rb in RbLaSe₂ by 3.4 Å, and another search could end elsewhere."]}, "run_times": ["structure search with the learned potential PET-MAD and D3 (276 atoms): 726 s on 16 vCPUs (AMD EPYC).", "r²SCAN+rVV10 potentials and edges of a bulk crystal in our DFT code, 2 runs (4 to 12 atoms): 4 to 5 s each on 16 vCPUs (AMD EPYC).", "HSE06 band edges of a bulk crystal in our DFT code, 2 runs (4 to 12 atoms): 8 to 10 s each on 16 vCPUs (AMD EPYC).", "r²SCAN+rVV10 relaxation of a slab in our DFT code, 3 runs (96 to 276 atoms): 80 to 2,176 s each on 16 vCPUs (Intel Xeon).", "r²SCAN+rVV10 single point of a slab in our DFT code (276 atoms): 413 s on 60 vCPUs (Intel Xeon).", "r²SCAN+rVV10 single point of a slab in our DFT code, 2 runs (96 to 180 atoms): 86 to 165 s each on 16 vCPUs (Intel Xeon)."]}